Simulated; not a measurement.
{"material": "amorphous Ge₂₇As₁₅Se₃₁.₃Te₂₆.₇", "family": "chalcogenide glasses", "design": {"Ge": 27, "As": 15, "Sb": 0, "Si": 0, "Ga": 0, "chalcogens": {"Se": 54, "Te": 46}}, "nominal_atomic_percent": {"Ge": 27, "As": 15, "Se": 31.32, "Te": 26.68}, "method": "One small cell of this glass, which a learned potential quenched from the melt. r²SCAN-D3 in the DFT code relaxed the atoms without spin, in a cell whose volume the potential had set, and HSE06 was run on the result. A gap lies between a cell's highest filled and lowest empty levels at Γ. The gap without tail states leaves about four orbitals per hundred atoms out of each band. The formation energy is from the elements' crystals, with no correction. The quench is many orders of magnitude faster than any real melt's, and the glass has no hydrogen or pores, so a deposited film may be denser or lighter. This composition may crystallise or unmix when it is really melted. In tests r²SCAN-D3 lowered the potential's resting cells by 20 to 75 meV/atom, so the potential's structures are approximate.", "check_against_measurements": "None of these values has been checked against measurements.", "atoms_in_the_cell": {"As": 12, "Ge": 21, "Se": 25, "Te": 21}, "shows_crystalline_order": false, "formation_energy_ev_per_atom": -0.046, "r2scan_gap_ev": 0.81, "r2scan_gap_without_tail_states_ev": 1.296, "hse06_gap_ev": 1.158, "hse06_gap_without_tail_states_ev": 1.702, "relaxation": {"converged": true, "steps": 17, "energy_change_ev": -3.24, "largest_force_left_ev_per_angstrom": 0.036}, "structure_from_the_learned_potential": {"cubic_cell_side_angstrom": 13.58, "positions_angstrom": {"As": [[13.548, 1.448, 1.959], [0.379, 12.881, 0.724], [6.718, 4.617, 0.824], [2.34, 1.159, 2.708], [4.031, 8.2, 5.032], [11.541, 11.686, 3.63], [0.259, 2.734, 13.44], [1.717, 6.354, 1.554], [8.018, 10.198, 3.306], [5.551, 9.273, 8.141], [12.946, 4.158, 5.046], [4.548, 0.936, 9.92]], "Ge": [[12.108, 12.591, 7.141], [6.878, 10.971, 1.209], [10.528, 4.28, 9.347], [11.153, 5.293, 6.314], [0.475, 10.346, 9.615], [7.151, 11.364, 10.918], [13.375, 4.986, 0.752], [1.246, 5.722, 4.588], [5.192, 8.854, 12.176], [6.308, 13.534, 3.998], [9.756, 5.638, 3.151], [10.375, 4.967, 12.825], [4.89, 2.625, 4.685], [3.308, 3.8, 10.728], [4.105, 0.979, 7.448], [11.4, 2.531, 12.868], [10.049, 13.521, 10.124], [8.268, 1.18, 1.133], [2.902, 7.185, 9.696], [1.342, 13.146, 4.379], [7.699, 4.211, 3.103]], "Se": [[6.307, 13.322, 0.991], [8.537, 1.997, 3.358], [2.758, 13.249, 0.863], [2.38, 1.616, 10.744], [11.41, 2.134, 10.412], [3.454, 4.877, 12.857], [7.786, 0.099, 10.908], [6.176, 8.1, 6.13], [8.001, 10.122, 12.837], [6.13, 4.763, 4.767], [10.112, 7.037, 5.056], [3.039, 6.221, 6.09], [9.075, 5.386, 10.825], [0.617, 7.62, 3.339], [3.123, 2.867, 6.436], [8.453, 12.299, 4.318], [9.896, 13.236, 7.77], [11.867, 4.382, 2.804], [4.808, 11.078, 11.11], [7.956, 2.957, 13.141], [5.444, 3.19, 9.897], [12.46, 6.175, 12.497], [2.454, 4.503, 2.927], [1.892, 5.079, 9.343], [12.046, 5.91, 8.439]], "Te": [[4.545, 11.468, 4.309], [11.546, 9.62, 9.548], [11.844, 10.327, 5.886], [2.393, 7.897, 12.179], [0.474, 11.114, 2.79], [4.476, 9.768, 1.288], [4.618, 2.971, 0.564], [0.476, 12.856, 8.867], [9.177, 6.782, 0.863], [12.772, 0.773, 5.323], [6.536, 1.16, 6.491], [1.9, 8.875, 8.001], [11.172, 11.564, 11.472], [5.116, 7.43, 2.676], [2.928, 12.31, 6.449], [7.975, 10.067, 8.812], [1.237, 10.404, 12.105], [10.351, 9.813, 2.178], [5.525, 7.058, 9.658], [9.373, 3.573, 7.139], [10.537, 0.208, 0.379]]}}, "structure_relaxed_by_dft": {"cubic_cell_side_angstrom": 13.58, "positions_angstrom": {"As": [[0.543, 1.755, 1.822], [0.477, 13.062, 0.832], [6.541, 4.227, 0.89], [3.032, 1.348, 2.144], [3.974, 8.219, 4.872], [11.336, 11.959, 3.86], [0.242, 2.937, 13.273], [2.027, 6.293, 1.493], [8.424, 9.705, 3.032], [5.419, 9.256, 8.046], [12.863, 4.418, 4.951], [4.217, 1.03, 9.933]], "Ge": [[12.003, 12.676, 7.258], [7.213, 10.589, 1.046], [11.287, 4.715, 9.333], [11.1, 5.676, 6.186], [0.341, 10.358, 9.728], [7.146, 11.043, 10.846], [13.568, 5.148, 0.683], [1.272, 5.867, 4.547], [5.186, 8.534, 12.196], [6.267, 13.128, 4.106], [9.653, 5.54, 3.017], [10.466, 5.152, 12.692], [5.089, 2.3, 4.76], [3.091, 3.982, 10.755], [3.836, 0.862, 7.459], [11.339, 2.634, 12.88], [10.0, 13.368, 10.444], [8.34, 0.963, 1.136], [2.674, 7.25, 9.714], [1.23, 0.497, 4.726], [7.702, 3.927, 3.122]], "Se": [[6.533, 12.903, 0.97], [8.589, 1.736, 3.378], [2.89, 13.039, 0.609], [2.138, 1.809, 10.937], [11.046, 1.975, 10.566], [3.57, 5.262, 12.647], [7.667, 13.381, 11.012], [6.112, 8.224, 5.973], [8.107, 9.653, 12.585], [6.261, 4.516, 4.88], [9.943, 7.161, 4.694], [3.035, 6.291, 6.091], [9.346, 5.586, 10.706], [0.907, 7.751, 3.152], [3.118, 2.774, 6.265], [8.233, 11.468, 4.579], [9.817, 13.054, 8.107], [11.884, 4.406, 2.719], [4.821, 10.817, 11.159], [7.974, 2.794, 13.196], [5.133, 3.241, 9.745], [12.491, 6.469, 12.676], [2.443, 4.423, 3.001], [1.584, 5.183, 9.369], [12.187, 6.773, 7.917]], "Te": [[3.985, 11.577, 4.278], [11.43, 9.52, 9.811], [11.944, 10.416, 5.94], [2.363, 7.937, 12.265], [0.374, 11.797, 3.217], [4.672, 9.714, 1.361], [4.811, 2.225, 0.429], [0.266, 12.89, 9.069], [9.002, 6.615, 0.747], [12.427, 1.157, 5.783], [6.334, 0.591, 6.751], [1.786, 9.002, 8.045], [11.178, 11.445, 11.764], [5.154, 7.272, 2.656], [2.433, 12.331, 6.523], [7.906, 9.93, 8.59], [1.364, 10.627, 12.066], [10.79, 10.238, 1.969], [5.281, 7.042, 9.494], [9.658, 3.906, 7.298], [10.792, 0.295, 0.55]]}}, "run_times": ["a learned potential's quench at 0.5 K/ps in LAMMPS, 4 melts to a run, 4 runs (399 to 401 atoms): 5,845 to 5,945 s each on 4 vCPUs (AMD EPYC).", "a learned potential's quench of 6 small cells in LAMMPS (79 atoms): 235 s on 4 vCPUs (AMD EPYC).", "r²SCAN-D3 relaxation, 6 runs (79 to 81 atoms): 115 to 559 s each on 16 vCPUs (AMD EPYC, Intel Xeon).", "r²SCAN-D3 single point, 6 runs (79 to 81 atoms): 11 to 22 s each on 16 vCPUs (AMD EPYC, Intel Xeon).", "HSE06 single point, 6 runs (79 to 81 atoms): 33 to 90 s each on 16 vCPUs (AMD EPYC, Intel Xeon)."]}